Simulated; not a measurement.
{"formula": "ScRu2Si2", "space_group": "Pbcm", "property": "magnetic ground state among collinear orders", "method": {"name": "r²SCAN", "program": "dft", "known_error": "On metals with no moment on V to Ni or in an f shell in our tests, it told rightly whether a magnet has a net moment or is an antiferromagnet in 4 of 7, gave moments to 7 of 18 that have no magnetic order, and made weak magnets' moments several times too large. Its competing phases and elements may have used any of our builds. Put on one zero, their energies agreed within 0.13 meV per atom in nine of ten, but about one magnetic run in fifty ended in another state."}, "notes": ["The moments are spins alone, and a site's is that within a sphere whose radius is about 0.4 of its atom's shortest bond.", "A label such as Ru1 counts that element's sites, in the structure's order.", "r²SCAN can give a metal moments that are too large, or that the real one lacks, and can choose the wrong order."], "caution": "Some of these results are doubtful; see the notes after them.", "values": {"magnetic_order": "antiferromagnetic", "kind_of_order_is_decided_in_this_method": true, "net_moment_μB_per_formula_unit": 0.0, "site_moments_μB": {"Ru1": [0.66, -0.66]}, "list_of_orders": [{"order": "the ground state's order (spins opposed in none of the Ru1–Ru1 pairs at 2.61 Å, all at 4.06 Å and all at 6.94 Å)", "energy_meV_per_magnetic_atom": -10.7}, {"order": "spins opposed in none of the Ru1–Ru1 pairs at 2.61 Å, all at 4.06 Å and none at 6.94 Å", "energy_meV_per_magnetic_atom": -6.2}, {"order": "spins opposed in none of the Ru1–Ru1 pairs at 2.61 Å, half at 4.06 Å and half at 6.94 Å", "energy_meV_per_magnetic_atom": -4.5}, {"order": "spins opposed in none of the Ru1–Ru1 pairs at 2.61 Å, none at 4.06 Å and all at 6.94 Å", "energy_meV_per_magnetic_atom": -1.6}, {"order": "parallel spins", "energy_meV_per_magnetic_atom": 0}]}, "structure": {"cell": {"a": 7.642, "b": 7.327, "c": 5.22}, "sites": [["Sc", "4d", 0.2447, 0.0958, 0.25], ["Ru", "4c", 0.8854, 0.25, 0], ["Ru", "4d", 0.3834, 0.4886, 0.25], ["Si", "4c", 0.542, 0.25, 0], ["Si", "4d", 0.0816, 0.4484, 0.25]], "relaxed_in": "r²SCAN", "starting_structure": "a guess, made by putting other elements into another crystal's structure, and relaxing or resizing it with learned potentials"}, "ground_state": {"method": "r²SCAN", "program": "dft", "energy_above_hull_meV_per_atom": 14}, "notes_on_the_results": {"notes": ["By their coarse meshes of k-points, the list's energies can be several meV off.", "Spins are parallel out to 2.61 Å, and opposed in all of the Ru1–Ru1 pairs at 4.06 Å and in all at 4.83 Å. The spins form alternating (010) layers, 3.7 Å apart.", "This is the lowest state found from 17 collinear starts. The list's distances and energies, per magnetic atom, are from rougher runs with fewer k-points, on the structure relaxed from parallel spins. With the full k-points, and relaxed only where that promised a gain, this state lies 10.2 meV per magnetic atom below parallel spins. Relaxing this order promised next to no gain, so its structure is the one to which the parallel start relaxed. The list leaves out further states, from +60 up. The atoms that count as magnetic here are half of the Ru.", "The ground state leaves out spin–orbit coupling, which is strong on Ru, and can change or remove the moments, and with them the order and any gap."]}}